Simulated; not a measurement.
{"formula": "BaSc2(P2O7)2", "space_group": "P-1", "property": "Bader charges", "method": {"name": "r²SCAN, with Bader's analysis of the density", "program": "our DFT code", "known_error": "In our tests on over 100 crystals, our DFT code's and VASP's mean charges of an element differed by 0.01 e in the median, and by about 0.3 e at most, in perchlorates, where our DFT code's match a calculation with all the electrons."}, "notes": ["Sites are numbered by element in the order of the structure's list, and are given only where an element's atoms differ by 0.05 e or more.", "A Bader charge is not an oxidation state: in a salt it's usually smaller, and in an alloy it also counts how the atoms share the space.", "Our own script averages the atoms' charges, and gives any maximum of the density on a bond between two like atoms of a non-metal or metalloid to those atoms.", "The remaining notes are on the crystal's structure and ground state.", "The gap in r²SCAN is typically 20 to 30% too narrow, by our tests."], "values": {"mean_charges_e": {"Ba": 1.73, "Sc": 2.22, "P": 3.89, "O": -1.55}, "charges_of_unlike_sites_e": {"O1": -1.53, "O2": -1.55, "O3": -1.6, "O4": -1.55, "O5": -1.55, "O6": -1.54, "O7": -1.53}, "mean_basin_volumes_Å3": {"Ba": 26.3, "Sc": 8.3, "P": 2.8, "O": 16.3}}, "structure": {"cell": {"a": 6.342, "b": 6.43, "c": 8.031, "alpha": 95.88, "beta": 100.57, "gamma": 107.18}, "sites": [["Ba", "1a", 0, 0, 0], ["Sc", "2i", 0.3784, 0.6961, 0.2279], ["P", "2i", 0.1865, 0.4703, 0.8099], ["P", "2i", 0.4734, 0.2476, 0.3324], ["O", "2i", 0.0573, 0.6689, 0.2638], ["O", "2i", 0.2161, 0.6459, 0.9625], ["O", "2i", 0.2732, 0.5992, 0.6623], ["O", "2i", 0.3094, 0.3569, 0.244], ["O", "2i", 0.326, 0.3168, 0.851], ["O", "2i", 0.4287, 0.0276, 0.2184], ["O", "2i", 0.4661, 0.2311, 0.5163]], "relaxed_in": "r²SCAN", "starting_structure": "a guess, made by putting other elements into another crystal's structure, and relaxing or resizing it with learned potentials"}, "ground_state": {"method": "r²SCAN", "program": "our DFT code", "energy_above_hull_meV_per_atom": 0, "magnetic_order": "none"}, "notes_on_the_results": {"notes": ["The basins leave out 7% of the cell, where the density is under 0.001 electrons per bohr³."]}, "run_times": {"this_property": ["Our DFT code, r²SCAN single point with Bader charges (21 atoms, 120 k-points): 27 s on 16 vCPUs (AMD EPYC)."]}}